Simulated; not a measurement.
{"material": "amorphous Si₈₈Ti₇Y₅ oxide", "family": "silicate, aluminate and oxynitride glasses", "design": {"Al": 0, "Mg": 0, "Sr": 0, "La": 0, "Y": 5, "Sc": 0, "Ta": 0, "Ti": 7, "nitrogen": 0}, "nominal_atomic_percent": {"Si": 29.58, "Ti": 2.35, "Y": 1.68, "O": 66.39}, "method": "One small cell of this glass, which a learned potential quenched from the melt. r²SCAN in the DFT code relaxed the atoms without spin, in a cell whose volume the potential had set, and HSE06 was run on the result. A gap lies between a cell's highest filled and lowest empty levels at Γ, so tail and defect states count. The formation energy is from the elements' crystals and O₂ and N₂ molecules, with no correction. The quench is many orders of magnitude faster than any real melt's, and the glass has no hydrogen or pores, so a deposited film may be denser or lighter. This composition may crystallise or unmix when it is really melted.", "check_against_measurements": "None of these values has been checked against measurements.", "atoms_in_the_cell": {"O": 53, "Si": 24, "Ti": 1, "Y": 2}, "shows_crystalline_order": false, "formation_energy_ev_per_atom": -2.964, "r2scan_gap_ev": 4.079, "hse06_gap_ev": 5.46, "relaxation": {"converged": true, "steps": 8, "energy_change_ev": -0.093, "largest_force_left_ev_per_angstrom": 0.032}, "structure_from_the_learned_potential": {"cubic_cell_side_angstrom": 10.728, "positions_angstrom": {"O": [[2.475, 9.739, 4.23], [1.53, 2.174, 9.378], [5.694, 2.646, 7.438], [6.2, 8.385, 0.624], [3.49, 3.883, 10.089], [1.224, 10.703, 0.034], [7.648, 6.156, 0.511], [3.339, 5.028, 3.936], [5.063, 10.066, 3.608], [6.793, 4.065, 2.914], [8.821, 8.714, 0.678], [4.722, 8.395, 8.389], [0.437, 0.001, 8.256], [1.128, 1.248, 3.749], [6.177, 0.043, 7.896], [2.906, 6.488, 8.209], [5.332, 3.297, 4.891], [7.068, 1.026, 4.64], [9.822, 1.512, 10.096], [10.712, 3.632, 2.805], [7.95, 7.734, 2.7], [7.84, 3.582, 5.263], [3.391, 3.728, 6.372], [10.626, 9.66, 3.21], [3.964, 5.572, 1.448], [1.263, 3.9, 0.597], [3.562, 7.654, 3.057], [9.232, 6.585, 9.295], [5.518, 6.189, 7.281], [9.77, 8.645, 7.523], [1.51, 5.902, 2.355], [3.155, 9.948, 1.731], [4.184, 1.101, 5.987], [7.968, 2.497, 1.083], [9.696, 2.011, 4.72], [1.642, 8.489, 7.109], [5.719, 3.792, 0.586], [6.524, 5.78, 4.948], [0.174, 6.326, 7.445], [6.224, 8.294, 5.848], [10.079, 5.523, 0.954], [8.129, 1.576, 6.904], [5.839, 1.626, 2.316], [1.224, 3.615, 5.01], [3.851, 10.683, 10.081], [7.63, 10.433, 2.591], [7.321, 1.831, 9.394], [2.084, 6.046, 5.824], [0.359, 10.253, 5.71], [8.798, 4.037, 9.891], [8.154, 6.671, 6.877], [4.939, 6.002, 9.795], [2.837, 1.807, 0.931]], "Si": [[8.524, 2.477, 10.285], [6.574, 4.244, 4.507], [0.526, 4.746, 1.732], [6.548, 2.999, 1.726], [6.631, 6.794, 6.227], [8.963, 5.543, 10.502], [2.518, 4.572, 5.285], [0.328, 2.641, 4.066], [4.601, 2.632, 6.189], [8.204, 2.017, 5.341], [6.347, 0.407, 3.284], [1.697, 6.836, 7.178], [0.961, 10.412, 4.208], [2.783, 0.219, 0.507], [0.361, 9.541, 7.16], [0.525, 0.896, 9.6], [3.61, 9.307, 3.124], [2.307, 2.937, 10.596], [6.815, 1.546, 7.878], [4.514, 6.769, 8.423], [4.564, 4.839, 0.128], [3.109, 6.091, 2.716], [9.465, 7.048, 7.763], [7.553, 7.676, 1.084]], "Ti": [[8.981, 9.232, 2.435]], "Y": [[4.848, 9.804, 6.397], [5.649, 9.738, 9.821]]}}, "structure_relaxed_by_dft": {"cubic_cell_side_angstrom": 10.728, "positions_angstrom": {"O": [[2.481, 9.722, 4.248], [1.541, 2.172, 9.355], [5.729, 2.658, 7.378], [6.162, 8.363, 0.706], [3.493, 3.899, 10.061], [1.197, 10.727, 0.029], [7.652, 6.164, 0.566], [3.35, 5.063, 3.948], [5.058, 10.072, 3.561], [6.826, 4.08, 2.896], [8.792, 8.707, 0.705], [4.741, 8.359, 8.395], [0.428, 10.718, 8.261], [1.146, 1.234, 3.772], [6.176, 0.061, 7.949], [2.908, 6.468, 8.229], [5.337, 3.292, 4.837], [7.066, 1.04, 4.597], [9.821, 1.544, 10.068], [0.009, 3.6, 2.784], [7.962, 7.763, 2.762], [7.846, 3.576, 5.259], [3.411, 3.716, 6.346], [10.634, 9.649, 3.22], [3.964, 5.573, 1.445], [1.269, 3.917, 0.575], [3.554, 7.673, 3.027], [9.207, 6.629, 9.338], [5.498, 6.156, 7.259], [9.758, 8.63, 7.537], [1.515, 5.894, 2.365], [3.091, 9.975, 1.74], [4.229, 1.086, 5.963], [7.965, 2.51, 1.06], [9.703, 1.992, 4.71], [1.618, 8.454, 7.142], [5.718, 3.802, 0.576], [6.542, 5.786, 4.932], [0.163, 6.304, 7.498], [6.228, 8.28, 5.86], [10.079, 5.541, 0.988], [8.13, 1.538, 6.875], [5.834, 1.646, 2.29], [1.24, 3.613, 4.99], [3.829, 10.651, 10.092], [7.598, 10.44, 2.526], [7.342, 1.899, 9.355], [2.071, 6.028, 5.854], [0.361, 10.228, 5.724], [8.817, 4.079, 9.901], [8.146, 6.658, 6.906], [4.966, 6.006, 9.801], [2.839, 1.818, 0.89]], "Si": [[8.533, 2.519, 10.266], [6.591, 4.242, 4.492], [0.539, 4.742, 1.734], [6.555, 3.017, 1.714], [6.63, 6.775, 6.229], [8.964, 5.572, 10.54], [2.528, 4.574, 5.285], [0.339, 2.632, 4.062], [4.625, 2.625, 6.145], [8.207, 2.009, 5.323], [6.341, 0.421, 3.249], [1.684, 6.804, 7.213], [0.957, 10.394, 4.216], [2.756, 0.23, 0.499], [0.35, 9.519, 7.176], [0.52, 0.913, 9.585], [3.595, 9.323, 3.109], [2.305, 2.948, 10.571], [6.822, 1.559, 7.858], [4.518, 6.732, 8.416], [4.553, 4.842, 0.122], [3.108, 6.101, 2.712], [9.454, 7.035, 7.79], [7.523, 7.671, 1.153]], "Ti": [[8.973, 9.244, 2.435]], "Y": [[4.88, 9.803, 6.458], [5.625, 9.682, 9.864]]}}, "run_times": ["a learned potential's quench at 7 K/ps in LAMMPS, 4 melts to a run, 4 runs (399 to 401 atoms): 3,579 to 3,643 s each on 4 vCPUs (AMD EPYC).", "a learned potential's quench of 6 small cells in LAMMPS (80 atoms): 177 s on 4 vCPUs (AMD EPYC).", "r²SCAN relaxation, 6 runs (80 atoms): 39 to 77 s each on 16 vCPUs (AMD EPYC, Intel Xeon).", "r²SCAN single point, 6 runs (80 atoms): 6 to 13 s each on 16 vCPUs (AMD EPYC, Intel Xeon).", "HSE06 single point, 6 runs (80 atoms): 13 to 30 s each on 16 vCPUs (AMD EPYC, Intel Xeon)."]}